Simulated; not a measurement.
{"title": "On fluorinated α-Al₂O₃(0001), with 10.2 F per nm², SiCl₄ hands one Cl to one Al atom that has 2 already, and leaves with one of the surface's halogen atoms", "sort": "barrier of a ligand exchange", "series": [{"series": "On fluorides and fluorinated surfaces, SiCl₄ hands one Cl to a metal atom that has 2 already, and leaves with one of the surface's halogen atoms", "what_changes": "the surface", "here": "fluorinated α-Al₂O₃(0001), with 10.2 F per nm²"}, {"series": "On fluorinated α-Al₂O₃(0001), with 10.2 F per nm², a reagent hands one Cl to one Al atom that has 2 already, and leaves with one of the surface's halogen atoms", "what_changes": "the reagent", "here": "SiCl₄"}, {"series": "On fluorinated α-Al₂O₃(0001), with 10.2 F per nm², SiCl₄ hands one Cl after another to one Al atom", "what_changes": "the number that the atom has already", "here": 2}], "method": "The structures were to be converged with r²SCAN+rVV10 on a slab, in the DFT code, after any search for them with a learned potential.", "no_result": "The path has a hump, at which no saddle was found. Nor did the potential find a product that holds together.", "run_times": ["search for low forms with the learned potential PET-MAD and D3(BJ), 3 runs (154 atoms): 1,276 to 2,393 s each on 16 vCPUs (AMD EPYC).", "r²SCAN+rVV10 relaxation, with the learned potential PET-MAD choosing the steps, 9 runs (154 to 159 atoms): 112 to 509 s each on 16 vCPUs (AMD EPYC, Intel Xeon).", "r²SCAN+rVV10 single point, with a search for lower electronic states, 8 runs (154 to 159 atoms): 56 to 120 s each on 16 vCPUs (AMD EPYC, Intel Xeon).", "search for a molecule's low forms with the learned potential OrbMol-v2, 2 runs (5 atoms): 13 to 18 s each on 8 vCPUs (AMD EPYC).", "search for the step's paths with the learned potential PET-MAD and D3(BJ) (159 atoms): 9,063 s on 16 vCPUs (Intel Xeon).", "r²SCAN+rVV10 relaxation of a molecule in the DFT code, with the learned potential PET-MAD choosing the steps (5 atoms): 16 s on 8 vCPUs (AMD EPYC).", "r²SCAN+rVV10 single point of a molecule in the DFT code, with a search for lower electronic states, 3 runs (5 atoms): 22 to 35 s each on 8 vCPUs (AMD EPYC).", "r²SCAN+rVV10 search for saddles and their ends in the DFT code, with the learned potential PET-MAD choosing the steps (159 atoms): 7,060 s on 16 vCPUs (Intel Xeon).", "search for the lowest product with the learned potential PET-MAD and D3(BJ) (159 atoms): 652 s on 16 vCPUs (AMD EPYC).", "rev-vdW-DF2 single point, with a search for lower electronic states, 3 runs (154 atoms): 43 to 64 s each on 16 vCPUs (AMD EPYC).", "RPBE single point, with a search for lower electronic states, 3 runs (154 atoms): 32 to 62 s each on 16 vCPUs (AMD EPYC, Intel Xeon).", "HSE06-D3(BJ) single point, with a search for lower electronic states, 3 runs (154 atoms): 13 to 18 s each on one H200.", "ωB97M-V single point, with a search for lower electronic states, 3 runs (154 atoms): 26 to 33 s each on one H200.", "r²SCAN+rVV10 relaxation of a molecule in the DFT code, with the learned potential OrbMol-v2 choosing the steps, 2 runs (5 atoms): 16 to 17 s each on 16 vCPUs (AMD EPYC).", "rev-vdW-DF2 single point of a molecule in the DFT code, with a search for lower electronic states, 2 runs (5 atoms): 20 to 26 s each on 8 vCPUs (AMD EPYC).", "RPBE single point of a molecule in the DFT code, with a search for lower electronic states, 2 runs (5 atoms): 10 to 12 s each on 8 vCPUs (AMD EPYC).", "HSE06-D3(BJ) single point of a molecule in the DFT code, with a search for lower electronic states, 2 runs (5 atoms): 25 to 28 s each on 8 vCPUs (AMD EPYC).", "ωB97M-V single point of a molecule in the DFT code, with a search for lower electronic states, 2 runs (5 atoms): 87 to 99 s each on 8 vCPUs (AMD EPYC)."]}